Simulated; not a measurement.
{"what": "One Ar atom of 50 eV hits amorphous SiO₂ with 2.1 OSiMe₃ and 2.1 OH per nm², along the normal, as an ion from a plasma would", "aimed_at": "a point 0.1 Å from the highest Si atom", "series": "Other records change one of the energy, the projectile, the angle, the aim and the surface.", "method": "Born–Oppenheimer dynamics on r²SCAN forces from plane-wave PAW DFT in VASP, at a cutoff of 400 eV, with the PAW files O_GW_new, Si_GW, H_GW, C_GW_new and Ar_GW, the Γ point, Gaussian smearing of 0.08 eV and no dipole correction. Our script moved the atoms by velocity Verlet, with a varying time step. The slab was relaxed in r²SCAN, to forces of 0.09 eV/Å, and starts at rest, with no thermal or zero-point motion. The Ar arrives as a neutral atom with 50 eV far from the surface, and stands for an ion that has been neutralised on its way in. The atoms at the slab's back are on weak springs, with friction and a mass of at least 16 daltons, so that they take up the shock as a deep solid would. Atoms over 4.8 Å to the side of the first contact have a weaker friction, which takes up what would have spread sideways, unless the projectile has touched them or they're off their sites. Spin-polarised states are tried as atoms come loose. They're also tried every 70 steps while a bond is broken. If a trial's state is lower, and the atom or group that gains the moment is loose, that gets the difference back as motion, having been pulled back by too high a state. Otherwise the difference is lost. Whatever comes clear of the slab is taken out of the cell, and its energy is corrected for the rest of its way by calculating it and the slab apart. The run ends 60 fs after the last atom had 1 eV or was on its way out, or at a limit of time or steps. It goes on for up to 510 fs after the hardest collision while a halogen, or a projectile heavier than He, is driven in and most of the energy is potential, since it may then rebound. If a bond has changed, an atom other than H is over 2 Å from its place, or the slab has gained or lost an atom, it's then relaxed with its back held, which is a sudden quench.", "surface": "The slab was cut from a glass that the learned potential PET-MAD-S 1.6 quenched from the melt, and that r²SCAN+rVV10 relaxed to zero stress. Its lower part is held, and the cut bonds there are capped with H or OH. That potential chose which silanols to condense, and annealed the top, and r²SCAN+rVV10 then chose among several forms. SiMe₃ took the place of H in half of the silanols. This is one patch of 1.5 nm² of one glass, whose sites differ from each other and from other patches'. It has strained small rings, and hollows about 5 Å deep. The cell is Si₃₂C₉O₆₀H₃₆, over 145 Å², and 13.5 Å thick. Here only 19 atoms count as its back, and the rest are free.", "known_errors": "This is one trajectory, and no yield or mean. The first collision changes smoothly with the aim and the energy, but what leaves and what damage stays can change wholly with a shift of a few tenths of an Å, as a real surface's vibrations would bring. The surface is undamaged, where one under a plasma is soon disordered. The electrons stay in their ground state, so an ion's neutralisation energy and any heating of the electrons are left out. Along the part of its path that lies no more than 1 Å outside the slab, Lindhard and Scharff's formula puts the projectile's loss to them at 0.9 eV (2% of its energy), which is only a rough guide for so slow an atom, and ignores the slab's gap, which should lessen it. The usual cells' sizes and frictions were tested with the learned potential NEP89 and a ZBL repulsion, on 780 impacts of Ar at 25 to 75 eV on 13 surfaces, against cells of about 800 to 1,500 atoms, which for the amorphous ones were wider but no deeper. The projectile's fate was the same in 97%, and the energy that it kept differed by a mean 0.4% of the impact's. Where either cell lost an atom off its top, both lost as many in about 70%. The counts of broken bonds differed by 28% of their mean. This sort of impact hasn't been checked against measurements.", "doubts": ["Some of these results are doubtful; see the notes after them."], "depths": "Depths count down from the host's top, which is the highest atom of its own elements in the slab at rest, outside any loose molecule, and are negative above that. Bonds are judged by distance.", "first_atoms_near_the_line_of_flight_in_r²SCAN": [{"atom": "H", "depth_Å": -1.84, "off_the_line_by_Å": 1.55, "bonded_to": "1 C", "its_shortest_bond_Å": 1.1, "Bader_charge_e": 0.04}, {"atom": "H", "depth_Å": -1.92, "off_the_line_by_Å": 1.67, "bonded_to": "1 C", "its_shortest_bond_Å": 1.1, "Bader_charge_e": 0.05}, {"atom": "C", "depth_Å": -0.8, "off_the_line_by_Å": 1.61, "bonded_to": "1 Si and 3 H", "its_shortest_bond_Å": 1.1, "Bader_charge_e": -0.86}, {"atom": "C", "depth_Å": -0.86, "off_the_line_by_Å": 1.75, "bonded_to": "1 Si and 3 H", "its_shortest_bond_Å": 1.09, "Bader_charge_e": -0.83}], "outcome_in_r²SCAN": "The Ar is reflected, and keeps 1.37 eV (2.7% of its energy). Nothing else leaves within 349 fs. Once relaxed, atoms of the slab that have moved by over 1 Å: 4 Si, 7 C, 1 O and 23 H (the deepest began 4.8 Å beneath the host's top), of which 4 took a like atom's place (4 with no change of bonds, as when a group turns). The furthest move is 3.91 Å. Bonds between its remaining atoms that are broken: 4 Si–O, 2 Si–C and 1 O–H. New ones: 3 Si–O, 1 Si–C, 1 C–O and 1 O–H (0.99 to 1.84 Å).", "the_trajectory_in_r²SCAN": {"fs": 349, "steps": 400, "the_projectile's_greatest_depth_Å": -1.03, "its_closest_approaches_Å": {"C": 1.96, "H": 1.84, "O": 2.79, "Si": 1.37}, "falls_to_a_lower_electronic_state": ["0.02 eV at 72 fs"], "what_came_clear": [{"what": "Ar", "through": "the top", "clear_after_fs": 85, "kinetic_energy_far_away_eV": 1.37, "degrees_from_the_normal": 36, "turned_by_degrees": 144, "cost_of_the_rest_of_its_way_when_taken_out_eV": 0.01}], "greatest_kinetic_energy_of_one_of_the_slab's_atoms_eV": {"O": {"in_the_trajectory": 13.64, "from_a_head-on_collision_of_two_free_atoms": 40.84}, "Si": {"in_the_trajectory": 15.98, "from_a_head-on_collision_of_two_free_atoms": 48.48}, "H": {"in_the_trajectory": 1.25, "from_a_head-on_collision_of_two_free_atoms": 4.8}, "C": {"in_the_trajectory": 4.57, "from_a_head-on_collision_of_two_free_atoms": 35.55}}, "where_the_energy_is_at_the_end_eV": {"the_motion_of_all_that_left": 1.37, "the_motion_of_all_that_stayed": 13.79, "potential_energy": 18.95, "taken_up_by_friction": 17.08, "lost_in_changes_of_electronic_state": 0.02, "lost_by_the_total's_error": -1.2}, "some_steps": {"columns": ["fs", "the projectile's depth, Å", "its kinetic energy, eV", "its nearest atom, Å", "the slab's kinetic energy, eV", "the potential energy, eV"], "rows": [[0.8, -4.37, 50.0, "H 2.96", 0.0, 0.0], [5.0, -3.72, 49.85, "H 2.44", 0.0, 0.14], [9.2, -3.07, 48.94, "H 2.02", 0.03, 1.0], [13.4, -2.43, 45.85, "H 1.84", 0.45, 3.66], [17.8, -1.81, 38.31, "Si 1.82", 1.95, 9.67], [23.5, -1.19, 9.38, "Si 1.37", 14.35, 26.32], [24.6, -1.12, 4.94, "Si 1.41", 20.22, 24.72], [51.1, -1.36, 1.37, "H 2.97", 30.8, 17.73], [74.4, -1.85, 1.38, "H 3.27", 22.98, 25.33], [114.7, null, null, null, 17.61, 29.76], [317.2, null, null, null, 15.67, 18.92]]}}, "the_hardest_collision": {"about": "The step with the greatest force on the projectile, before anything had left. Its potential energy counts from the slab at rest and the projectile far away, and is a single point in each method on r²SCAN's structures.", "fs": 23.5, "depth_Å": -1.19, "nearest_atom": "Si", "distance_Å": 1.37, "r²SCAN_force_eV_per_Å": 79.6, "the_projectile's_kinetic_energy_eV": 9.38, "potential_energy_eV": {"r²SCAN": 26.32, "r²SCAN+rVV10": 26.18, "PBEsol": 25.46, "RPBE": 26.92}, "the_methods'_spread": "1.46 eV, which is 3% of the impact's energy"}, "afterwards": {"about": "The slab was relaxed in r²SCAN to forces of 0.06 eV/Å, which can leave a few tenths of an eV of strain. The lasting energy is that of this slab, and of each atom or group that was taken out, relaxed and at rest, over the untouched slab's and the free projectile's. The other methods' are single points on r²SCAN's structures.", "lasting_energy_eV (negative is downhill)": {"r²SCAN": 4.02, "r²SCAN+rVV10": 3.86, "PBEsol": 3.81, "RPBE": 4.16}, "methods_on_its_sign": "they agree", "starting_places_with_no_like_atom_within_1_Å": "4 Si, 7 C, 1 O and 19 H", "the_furthest_moves_of_over_1_Å": ["Si from -0.09 -0.03 0.00 to 0.24 -0.25 -3.88", "H from -1.48 4.68 -1.02 to -2.38 6.79 1.66", "H from -1.91 4.84 0.69 to -3.22 7.68 0.37", "H from 0.61 -2.32 -0.58 to 2.04 -0.11 -2.21", "H from 1.25 -1.87 1.02 to 0.90 -1.43 -1.88", "O from -0.39 0.27 -1.61 to -1.12 -1.11 -4.00", "H from -4.03 -0.91 -1.61 to -1.88 -0.84 -3.43", "H from 0.08 2.32 0.80 to 2.67 3.21 0.35", "C from 0.73 1.43 0.80 to 2.84 2.59 -0.54", "H from 0.97 1.20 1.84 to 2.62 1.55 -0.27"]}, "starting_structure": {"about": "36 atoms at and beneath the first contact, relaxed in r²SCAN. All places are in Cartesian Å, with x and y from the aim, and z from the host's top. The line of flight crosses x = y = 0 at z = 0.00.", "cell": [[-0.184, 12.041, 0.0], [-12.048, 0.0, 0.0], [0.0, 0.0, 27.5]], "r²SCAN_gap_on_these_k-points_eV": 5.61, "atoms": ["H -1.55 -0.61 1.92", "H 0.97 1.20 1.84", "H -0.92 -3.12 1.39", "C -1.50 -4.03 1.20", "H 1.25 -1.87 1.02", "H -2.52 -3.73 0.93", "H 3.95 -2.71 0.86", "C -1.71 -0.37 0.86", "C 0.73 1.43 0.80", "H 0.08 2.32 0.80", "H -2.37 0.50 0.80", "H -2.23 -1.21 0.39", "H 1.66 1.71 0.29", "H 1.63 -4.48 0.28", "C 1.04 -1.50 0.00", "Si -0.09 -0.03 0.00", "Si -0.74 -5.10 -0.12", "H 2.00 -1.25 -0.46", "H 0.61 -2.32 -0.58", "H -1.48 4.68 -1.02", "H 3.87 -0.30 -1.29", "O -0.81 -4.27 -1.57", "O -0.39 0.27 -1.61", "H -4.03 -0.91 -1.61", "C 4.68 -0.86 -1.77", "O -3.36 -0.25 -1.89", "O 0.16 2.75 -2.05", "H 4.23 -1.58 -2.47", "Si -0.74 1.48 -2.59", "O -2.28 1.95 -2.61", "Si -3.69 1.13 -2.63", "Si 1.23 3.40 -3.07", "O 1.98 2.13 -3.80", "O -0.34 1.12 -4.15", "Si 1.17 1.09 -4.78", "O 1.70 -0.46 -4.84"]}, "notes_on_the_results": {"doubts": ["The total energy rose by up to 1.24 eV (2% of the impact's energy).", "The run reached its limit of steps at 349 fs, so more might yet have happened."]}, "run_times": ["r²SCAN relaxation in VASP (137 atoms): 3,667 s on 32 vCPUs (AMD EPYC).", "single points of a free atom or molecule in VASP, in several spin states (r²SCAN) (1 atoms): 32 s on 16 vCPUs (AMD EPYC).", "a leg of a r²SCAN trajectory in VASP, 3 runs (138 atoms): 6,331 to 7,301 s each on 32 vCPUs (AMD EPYC, Intel Xeon).", "single points in VASP (r²SCAN, r²SCAN+rVV10, PBEsol, RPBE), 3 runs (137 to 138 atoms): 194 to 726 s each on 32 vCPUs (AMD EPYC).", "single points of a free atom or molecule in VASP, in several spin states (r²SCAN, r²SCAN+rVV10, PBEsol, RPBE) (1 atoms): 54 s on 16 vCPUs (AMD EPYC).", "r²SCAN relaxation in VASP, after an impact, 2 runs (137 atoms): 667 to 3,325 s each on 32 vCPUs (Intel Xeon).", "r²SCAN single point in VASP, with Bader's charges by critic2 (137 atoms): 208 s on 32 vCPUs (Intel Xeon)."]}